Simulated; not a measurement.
{"series": "Adsorption of the compounds MMe3 on amorphous Al₂O₃ with 7.2 F per nm²", "what_changes": "the central atom M", "about": "These values are gathered from the members' own records, and the series may have further members that aren't given here. A pair of members is compared in the methods that have both. The methods disagree on it if two put it in opposite orders, each by more than any stated margin, and it's otherwise too close to tell if one is within that margin. Signs are counted likewise. A percentage is null where the mean size is within the margin. Agreement between methods doesn't show that they're right.", "quantities": [{"quantity": "adsorption energy, in eV", "methods_and_checks": ["Plane-wave PAW DFT, with one adsorbate in a periodic slab's cell. A learned potential proposed the poses, r²SCAN+rVV10 relaxed the best, and the other functionals took its lowest structure, which they relaxed again on metals and left as it was elsewhere, so another form may be lower in them. Each value is for the lowest structure found in which the adsorbate stays whole, counted from the clean slab and the free adsorbate, and is negative for binding. A member that reacted in every start, or in effect in its lowest structure, is missing. Reactions weren't searched for and no barrier was calculated, so a member with no remark on a lower product may be only metastable too. Members can also differ in their cell, as each one's coverage shows, and unlike surfaces in their slab's thickness and in how fully they're ended."], "members": [{"member": "AlMe3", "note": "0.9 per nm²; Al bonded to the surface's F at 1.81 Å, with 1 Al–C bond much stretched, with 1 Al–O and 1 Al–F bonds of the slab opened; counted from a metastable form of the clean slab; counted from the monomer, though its vapour can be largely dimers; the search also met a lower product of a reaction, at -2.04 eV in r²SCAN+rVV10; its class is unchecked against measurements; its own record has a doubt", "r²SCAN+rVV10": -1.47, "rev-vdW-DF2": -1.33, "RPBE-D3": -1.32, "HSE06-D3": -1.47, "ωB97M-V": -1.44}, {"member": "GaMe3", "note": "0.9 per nm²; C bonded to the surface's Al at 2.09 Å, with 1 Al–O bond of the slab opened; counted from a metastable form of the clean slab; the search also met a lower product of a reaction, at -1.15 eV in r²SCAN+rVV10; its class is unchecked against measurements", "r²SCAN+rVV10": -0.97, "rev-vdW-DF2": -0.82, "RPBE-D3": -0.77, "HSE06-D3": -0.96, "ωB97M-V": -0.95}, {"member": "InMe3", "note": "0.9 per nm²; C bonded to the surface's Al at 2.04 Å, with 1 Al–O bond of the slab opened; counted from a metastable form of the clean slab; the search also met a lower product of a reaction, at -1.89 eV in r²SCAN+rVV10; its class is unchecked against measurements", "r²SCAN+rVV10": -1.02, "rev-vdW-DF2": -0.85, "RPBE-D3": -0.76, "HSE06-D3": -0.98, "ωB97M-V": -0.93}], "agreement": {"margin": 0.05, "all methods": {"on_each_member's_sign": {"agree": 3, "disagree": 0}, "on_each_pair's_order": {"agree": 2, "disagree": 0, "too_close_to_tell": 1}}, "rev-vdW-DF2 against r²SCAN+rVV10": {"on_each_member's_sign": {"agree": 3, "disagree": 0}, "on_each_pair's_order": {"agree": 2, "disagree": 0, "too_close_to_tell": 1}, "mean_difference": 0.153, "mean_absolute_difference_as_percent_of_the_mean_size": 13.3, "mean_absolute_difference_in_changes_between_members_as_percent_of_their_mean_size": 6.0}, "RPBE-D3 against r²SCAN+rVV10": {"on_each_member's_sign": {"agree": 3, "disagree": 0}, "on_each_pair's_order": {"agree": 2, "disagree": 0, "too_close_to_tell": 1}, "mean_difference": 0.203, "mean_absolute_difference_as_percent_of_the_mean_size": 17.6, "mean_absolute_difference_in_changes_between_members_as_percent_of_their_mean_size": 22.0}, "HSE06-D3 against r²SCAN+rVV10": {"on_each_member's_sign": {"agree": 3, "disagree": 0}, "on_each_pair's_order": {"agree": 2, "disagree": 0, "too_close_to_tell": 1}, "mean_difference": 0.0167, "mean_absolute_difference_as_percent_of_the_mean_size": 1.4, "mean_absolute_difference_in_changes_between_members_as_percent_of_their_mean_size": 8.0}, "ωB97M-V against r²SCAN+rVV10": {"on_each_member's_sign": {"agree": 3, "disagree": 0}, "on_each_pair's_order": {"agree": 2, "disagree": 0, "too_close_to_tell": 1}, "mean_difference": 0.0467, "mean_absolute_difference_as_percent_of_the_mean_size": 4.0, "mean_absolute_difference_in_changes_between_members_as_percent_of_their_mean_size": 14.0}}}]}